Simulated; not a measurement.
{"material": "Fm-3m BaO(100) on P-4m2 InGaSb₂(001) [zincblende (100)]", "family": "junctions of semiconductors and insulators", "design": {"substrate": "InGaSb2", "film": "BaO", "fit": 1}, "method": "One abrupt interface between two stoichiometric slabs in vacuum, at 0 K, with the film strained to the substrate. Indices are on the axes of each space group's standard setting. Each crystal was relaxed beforehand in r²SCAN+rVV10 in VASP. The learned potential PET-MAD ranked its faces and endings, and with D3 chose the arrangement, and but for magnetic metals and some other magnets set the film's thinning and inner displacements and each slab's far face, which DFT holds as they are. r²SCAN+rVV10 in our DFT code (PAW, 480 eV, dipole correction) relaxed up to 6 Å on each side of the interface, and the same atoms of each slab alone, for up to three pairs of endings. The values are those of the pair with the highest work of separation less the cost of its two cuts, which is the potential's less what the bare slabs gain in DFT. Band edges are those of the unstrained bulk crystals in HSE06, plus any spin–orbit shift from r²SCAN in VASP, lined up by the atoms' potentials in each slab's middle, and followed to the interface along any field there.", "check_against_measurements": {"summary": "The valence offsets were compared with published measurements on 103 pairs, whatever face was measured, and the conduction offsets on 40, many of them derived from measured gaps. They were 0.91 and 0.93 eV off (root mean square). Half of the valence offsets were within 0.38 eV, but 19 missed by over 1 eV, and the worst by 3.9 eV. Sorted afterwards, those with a face that is said to be made neutral by a partly filled plane, or with a warning of a field, did no better than predicting no change, and those with a gap of over 6 eV were about 1.2 eV off. The work and the dipole are unchecked. About a fifth of the library was added after this comparison: most of its magnets, ordered alloys and semimetals, every crystal of over 24 atoms, and those with Pr, Nd or a noble gas.", "properties": {"valence offset": {"bar": "missed, with a mean error in a change of 0.92 eV, against a bar of 0.35 and 1.76 for predicting no change", "least_change_taken_as_resolved": "0.95 eV"}, "conduction offset": {"bar": "missed, with a mean error in a change of 0.70 eV, against a bar of 0.35 and 1.42 for predicting no change", "least_change_taken_as_resolved": "0.95 eV"}}}, "warnings": ["Under this face, InGaSb₂'s ordered cell has planes with unlike shares of In and Ga, where a random alloy's are alike. So its bare levels and the values belong to this ordering and ending, and needn't be the alloy's.", "InGaSb₂ is a small ordered cell, which stands for a crystal whose mixed atoms are usually disordered. Its gap and band edges may differ from a random one's by a few tenths of an eV.", "Nothing tests how far the two crystals would react in time, or whether this interface could be grown. Other faces, endings or oxygen contents can give very different values."], "caution": "Some of these results are doubtful; see the notes after them.", "substrate": {"formula": "InGaSb2", "space_group": "P-4m2", "lattice_lengths_A": [4.445, 4.445, 6.388], "face": "(001)", "cells_in_the_ending": 2, "outer_planes_before_relaxing": "Ga, Sb₂ at 1.5 Å", "on_the_relaxed_bare_face": "each element's outermost atom lies at a depth of 0.0 Å for Sb, 0.0 Å for Ga and 1.8 Å for In", "hse06_gap_eV": 0.11, "r2scan_rvv10_gap_without_spin_orbit_coupling_eV": 0.06, "spin_orbit_coupling_included": true, "bare_ionisation_energy_eV": 4.36, "bare_electron_affinity_eV": 4.25}, "film": {"formula": "BaO", "space_group": "Fm-3m", "lattice_lengths_A": [5.516, 5.516, 5.516], "face": "(100)", "cells_in_the_ending": 1, "outer_planes_before_relaxing": "BaO, BaO at 2.8 Å", "on_the_relaxed_bare_face": "each element's outermost atom lies at a depth of 0.0 Å for Ba and 0.1 Å for O", "note": "The lattice lengths are the unstrained crystal's, and the bare levels the strained film's.", "hse06_gap_eV": 3.23, "r2scan_rvv10_gap_without_spin_orbit_coupling_eV": 2.27, "spin_orbit_coupling_included": true, "bare_ionisation_energy_eV": 4.25, "bare_electron_affinity_eV": 1.02}, "fit": "5 cells of BaO(100) on 4 of InGaSb₂(001), with [031] along [010], in 79.0 Å² and 134 atoms; the film is strained by +1.9% and +1.9% in the plane and −1.0% along its normal", "values": {"valence_offset_eV": -2.92, "conduction_offset_eV": 0.19, "work_of_separation_J_per_m2": 0.79, "shortest_distance_across_A": 1.89, "interface_dipole_eV": -3.04, "alignment": "straddling (type I), with the lower conduction edge in InGaSb₂ and the higher valence edge in InGaSb₂"}, "standard_errors": {}, "definitions": {"valence_offset_eV": "The film's valence edge less the substrate's.", "conduction_offset_eV": "The film's conduction edge less the substrate's.", "work_of_separation_J_per_m2": "The energy to part the interface into two relaxed slabs, with the film still strained.", "shortest_distance_across_A": "The shortest distance between an atom of the substrate and one of the film.", "interface_dipole_eV": "How far joining raises the film's levels against the substrate's, from where a common vacuum level puts them."}, "search": ["the learned potential PET-MAD, with D3's dispersion, relaxed 32 placings of 2 pairs of endings, and has a work of separation of 0.86 J/m² for this one", "InGaSb₂(001) is made neutral by a partly filled outer plane, and ends, before relaxing and in 2 cells of its face, in Ga, Sb₂ at 1.5 Å", "BaO ends, before relaxing and in one cell of its face, in BaO, BaO at 2.8 Å", "InGaSb₂'s indices are on its ordered cell's axes, and its (001) is the (100) face of its parent zincblende"], "other_endings": ["in the same DFT with InGaSb₂ ending in In, Sb₂ at 1.7 Å, which ranks 0.05 J/m² behind: valence offset −2.43 eV, conduction offset +0.68 eV, dipole −2.36 eV and work of separation 0.77 J/m², with a bare ionisation energy of 4.17 eV for InGaSb₂ and O–In nearest across (its joined cell's furthest atom, of In, moved 1.65 Å; less sure, for a rearranged joined cell and a rearranged bare slab)"], "bonding": "shortest distance across 1.89 Å (O–Ga, the film's atom first); contacts within 1.17 times their covalent radii and 0.7 Å of both atoms' shortest: O–Ga 2.5 per nm² at 1.89 Å, Ba–Sb 7.6 per nm² at 3.38–3.87 Å", "structure": {"cell_A": [[0.0, 8.889, 0.0], [-8.889, 0.0, 0.0], [0.0, 0.0, 56.0]], "symbols": "Ga Sb Sb In In Sb Sb Ga Ga Sb Sb In In Sb Sb Ga Ga Sb Sb In In Sb Sb Ga Ga Sb Sb In In Sb Sb Ga Ga Sb Sb In In Sb Sb Ga Ga Sb Sb In In Sb Sb Ga Ga Sb Sb In In Sb Sb Ga Ga Sb Sb In In Sb Sb Ga Ba O Ba O Ba O Ba O Ba O Ba O Ba O Ba O Ba O Ba O Ba O Ba O Ba O Ba O Ba O Ba O Ba O Ba O Ba O Ba O Ba O Ba O Ba O Ba O Ba O Ba O Ba O Ba O Ba O Ba O Ba O Ba O Ba O Ba O Ba O", "substrate_atoms": 64, "positions_from_the_learned_potential_A": [[-2.22, 6.67, 6.85], [-6.67, 4.73, 6.86], [-2.22, 4.17, 6.86], [-8.89, 0.0, 8.64], [-0.0, 4.45, 8.65], [-0.0, 6.67, 10.38], [-8.88, 2.23, 10.38], [-2.22, 6.67, 11.85], [-2.22, 2.22, 11.85], [-6.67, 4.44, 13.33], [-2.22, 4.44, 13.33], [0.0, 0.0, 15.04], [0.0, 4.44, 15.04], [0.0, 6.67, 16.75], [0.0, 2.22, 16.75], [-2.22, 6.67, 18.23], [-2.22, 2.22, 18.23], [-6.67, 4.44, 19.72], [-2.22, 4.44, 19.72], [0.0, 0.0, 21.43], [0.0, 4.44, 21.43], [0.0, 6.67, 23.14], [0.0, 2.22, 23.14], [-2.22, 6.67, 24.62], [-2.22, 2.22, 24.62], [-6.72, 4.44, 26.13], [-2.17, 4.45, 26.14], [-8.89, 0.0, 27.86], [-8.88, 4.46, 28.0], [-0.05, 6.77, 29.74], [-8.85, 2.14, 29.71], [-2.48, 1.51, 30.46], [-6.67, 2.22, 6.85], [-2.22, 0.28, 6.86], [-6.66, 8.61, 6.86], [-4.44, 4.45, 8.64], [-4.44, 0.0, 8.65], [-4.45, 2.23, 10.38], [-4.44, 6.67, 10.38], [-6.67, 2.22, 11.85], [-6.67, 6.67, 11.85], [-2.22, 0.0, 13.33], [-6.67, 0.0, 13.33], [-4.44, 4.44, 15.04], [-4.44, 0.0, 15.04], [-4.44, 2.22, 16.75], [-4.44, 6.67, 16.75], [-6.67, 2.22, 18.23], [-6.67, 6.67, 18.23], [-2.22, 0.0, 19.72], [-6.67, 0.0, 19.72], [-4.44, 4.44, 21.43], [-4.44, 0.0, 21.43], [-4.44, 2.22, 23.14], [-4.44, 6.67, 23.14], [-6.67, 2.22, 24.62], [-6.67, 6.67, 24.62], [-2.15, 0.0, 26.05], [-6.72, 8.88, 26.06], [-4.45, 4.43, 27.78], [-4.43, 8.85, 27.62], [-4.78, 2.11, 29.37], [-4.13, 6.71, 29.41], [-6.42, 7.46, 30.45], [-5.3, 1.86, 49.15], [-6.2, 8.07, 49.03], [-6.19, 8.09, 46.46], [-5.32, 1.86, 46.52], [-5.3, 1.86, 43.72], [-6.19, 8.08, 43.72], [-6.19, 8.08, 40.99], [-5.3, 1.86, 40.99], [-5.3, 1.86, 38.25], [-6.19, 8.08, 38.25], [-6.16, 8.08, 35.53], [-5.24, 1.76, 35.42], [-8.87, 0.07, 32.66], [-6.33, 7.99, 32.23], [-1.75, 3.63, 49.15], [-2.64, 0.96, 49.03], [-2.63, 0.97, 46.46], [-1.76, 3.64, 46.52], [-1.75, 3.64, 43.72], [-2.63, 0.97, 43.72], [-2.63, 0.97, 40.99], [-1.75, 3.64, 40.99], [-1.75, 3.64, 38.25], [-2.63, 0.97, 38.25], [-2.66, 0.98, 35.5], [-1.77, 3.56, 35.43], [-5.43, 2.02, 32.71], [-2.56, 1.04, 32.26], [-3.53, 7.19, 49.15], [-4.42, 4.51, 49.03], [-4.41, 4.53, 46.46], [-3.54, 7.19, 46.52], [-3.52, 7.19, 43.72], [-4.41, 4.53, 43.72], [-4.41, 4.53, 40.99], [-3.52, 7.19, 40.99], [-3.52, 7.19, 38.25], [-4.41, 4.53, 38.25], [-4.39, 4.52, 35.53], [-3.61, 7.3, 35.44], [-7.1, 5.24, 32.82], [-4.47, 4.52, 33.02], [-8.86, 0.08, 49.15], [-0.86, 6.29, 49.03], [-0.85, 6.31, 46.46], [-8.87, 0.08, 46.52], [-8.86, 0.08, 43.72], [-0.86, 6.3, 43.72], [-0.86, 6.3, 40.99], [-8.86, 0.08, 40.99], [-8.86, 0.08, 38.25], [-0.86, 6.3, 38.25], [-0.8, 6.35, 35.57], [-8.86, 0.08, 35.39], [-3.42, 7.05, 32.72], [-1.01, 6.28, 33.1], [-7.08, 5.41, 49.15], [-7.98, 2.73, 49.03], [-7.97, 2.75, 46.46], [-7.09, 5.41, 46.52], [-7.08, 5.42, 43.72], [-7.97, 2.75, 43.72], [-7.97, 2.75, 40.99], [-7.08, 5.42, 40.99], [-7.08, 5.42, 38.25], [-7.97, 2.75, 38.25], [-8.02, 2.69, 35.57], [-7.07, 5.51, 35.45], [-1.64, 3.82, 32.75], [-7.9, 2.81, 33.09]], "relaxed_positions_A": [[-2.22, 6.67, 6.85], [-6.67, 4.73, 6.86], [-2.22, 4.17, 6.86], [-8.89, 0.0, 8.64], [0.0, 4.45, 8.65], [-0.0, 6.67, 10.38], [-8.88, 2.23, 10.38], [-2.22, 6.67, 11.85], [-2.22, 2.22, 11.85], [-6.67, 4.44, 13.33], [-2.22, 4.44, 13.33], [0.0, 0.0, 15.04], [0.0, 4.44, 15.04], [0.0, 6.67, 16.75], [0.0, 2.22, 16.75], [-2.22, 6.67, 18.23], [-2.22, 2.22, 18.23], [-6.67, 4.44, 19.72], [-2.22, 4.44, 19.72], [0.0, 0.0, 21.43], [0.0, 4.44, 21.43], [0.0, 6.67, 23.14], [0.0, 2.22, 23.14], [-2.22, 6.67, 24.62], [-2.22, 2.22, 24.62], [-6.72, 4.44, 26.15], [-2.17, 4.45, 26.16], [-8.89, 0.02, 27.84], [-8.89, 4.46, 28.0], [-0.01, 6.79, 29.73], [-8.87, 2.14, 29.72], [-2.51, 1.47, 30.5], [-6.67, 2.22, 6.85], [-2.22, 0.28, 6.86], [-6.66, 8.61, 6.86], [-4.44, 4.45, 8.64], [-4.44, 0.0, 8.65], [-4.45, 2.23, 10.38], [-4.44, 6.67, 10.38], [-6.67, 2.22, 11.85], [-6.67, 6.67, 11.85], [-2.22, 0.0, 13.33], [-6.67, 0.0, 13.33], [-4.44, 4.44, 15.04], [-4.44, 0.0, 15.04], [-4.44, 2.22, 16.75], [-4.44, 6.67, 16.75], [-6.67, 2.22, 18.23], [-6.67, 6.67, 18.23], [-2.22, 0.0, 19.72], [-6.67, 0.0, 19.72], [-4.44, 4.44, 21.43], [-4.44, 0.0, 21.43], [-4.44, 2.22, 23.14], [-4.44, 6.67, 23.14], [-6.67, 2.22, 24.62], [-6.67, 6.67, 24.62], [-2.17, 0.01, 26.07], [-6.72, 8.88, 26.07], [-4.45, 4.45, 27.79], [-4.44, 8.88, 27.65], [-4.83, 2.15, 29.41], [-4.07, 6.73, 29.43], [-6.37, 7.52, 30.48], [-5.31, 1.84, 49.13], [-6.2, 8.05, 49.01], [-6.19, 8.07, 46.45], [-5.32, 1.84, 46.51], [-5.3, 1.85, 43.7], [-6.19, 8.07, 43.7], [-6.19, 8.07, 40.97], [-5.3, 1.85, 40.97], [-5.3, 1.85, 38.24], [-6.19, 8.07, 38.24], [-6.18, 8.05, 35.49], [-5.22, 1.74, 35.47], [-8.88, 0.03, 32.65], [-6.29, 8.04, 32.29], [-1.75, 3.62, 49.13], [-2.64, 0.94, 49.01], [-2.63, 0.96, 46.45], [-1.76, 3.62, 46.51], [-1.75, 3.62, 43.7], [-2.64, 0.96, 43.7], [-2.64, 0.96, 40.97], [-1.75, 3.62, 40.97], [-1.75, 3.62, 38.24], [-2.64, 0.96, 38.24], [-2.65, 0.97, 35.47], [-1.77, 3.55, 35.45], [-5.4, 1.94, 32.74], [-2.59, 0.98, 32.31], [-3.53, 7.18, 49.13], [-4.42, 4.5, 49.01], [-4.41, 4.52, 46.45], [-3.54, 7.18, 46.51], [-3.53, 7.18, 43.7], [-4.42, 4.51, 43.7], [-4.42, 4.51, 40.97], [-3.53, 7.18, 40.97], [-3.53, 7.18, 38.24], [-4.42, 4.51, 38.24], [-4.4, 4.51, 35.52], [-3.62, 7.29, 35.48], [-7.05, 5.17, 32.72], [-4.45, 4.5, 33.03], [-8.86, 0.06, 49.13], [-0.87, 6.27, 49.01], [-0.86, 6.29, 46.45], [-8.88, 0.07, 46.51], [-8.86, 0.07, 43.7], [-0.86, 6.29, 43.7], [-0.86, 6.29, 40.97], [-8.86, 0.07, 40.97], [-8.86, 0.07, 38.24], [-0.86, 6.29, 38.24], [-0.79, 6.32, 35.56], [-8.86, 0.06, 35.44], [-3.46, 7.09, 32.74], [-1.04, 6.29, 33.12], [-7.08, 5.4, 49.13], [-7.98, 2.72, 49.01], [-7.97, 2.74, 46.45], [-7.1, 5.4, 46.51], [-7.08, 5.4, 43.7], [-7.97, 2.73, 43.7], [-7.97, 2.73, 40.97], [-7.08, 5.4, 40.97], [-7.08, 5.4, 38.24], [-7.97, 2.73, 38.24], [-8.03, 2.69, 35.55], [-7.05, 5.48, 35.46], [-1.69, 3.86, 32.71], [-7.87, 2.81, 33.11]], "largest_force_eV_per_A": 0.021}, "notes_on_the_results": {"known_limit": "Our DFT code often warns that a k-mesh, which is shifted off Γ, lacks the crystal's symmetry. For 107 bulk crystals with that warning, the HSE06 gaps were within 0.1 eV of VASP's. Its effect on the slabs is untested. ", "warnings": ["InGaSb₂'s bare levels, and so the dipole, are those of its partly filled plane, and may be far from a real surface's. So may the line-up, where the crystals hardly bond.", "r²SCAN inverts InGaSb₂'s bands, at least with spin–orbit coupling, so its shifts are those of its p and s levels at Γ, which were told apart once beforehand. Its edges are less sure for that.", "Alone, the slab of InGaSb₂ has rearranged, moving an atom of Ga by 1.4 Å. Its bare levels are that slab's, and the work is measured against it."]}, "run_times": ["structure search with the learned potential PET-MAD and D3 (134 atoms): 302 s on 16 vCPUs (AMD EPYC).", "r²SCAN+rVV10 potentials and edges of a bulk crystal in our DFT code, 2 runs (2 to 4 atoms): 4 s each on 16 vCPUs (AMD EPYC).", "HSE06 band edges of a bulk crystal in our DFT code, 2 runs (2 to 4 atoms): 5 to 6 s each on 16 vCPUs (AMD EPYC).", "r²SCAN+rVV10 relaxation of a slab in our DFT code, 5 runs (64 to 134 atoms): 85 to 892 s each on 16 vCPUs (Intel Xeon).", "r²SCAN+rVV10 single point of a slab in our DFT code, 5 runs (64 to 134 atoms): 84 to 673 s each on 16 vCPUs (Intel Xeon)."]}